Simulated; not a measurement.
{"property": "local vibrational modes of a defect", "host": "wurtzite GaN", "formula": "GaN", "defect": "Cl on a site of N", "symbol": "Cl_N", "charge": "+2", "space_group_of_the_host": "P6_3mc", "series": ["Local modes of an atom on a site of N in wurtzite GaN", "Local modes of Cl_N in wurtzite GaN, by charge", "Local modes of Cl_N(+2) across hosts"], "method": "Every value is calculated by DFT, and not measured, in the plane-wave PAW program VASP 6.6.1, and is in the meta-GGA r²SCAN unless it's under another method's name. The cell has 156 sites, on the lattice of r²SCAN in our DFT code, with one mean-value k-point, a cutoff of 500 eV and the PAW files Cl_GW, Ga_d_GW and N_GW_new. Its charge has a uniform background, and its forces no correction for that. Each run began with a rough one in PBEsol, from neutral atoms, whose mismatch in charge can set off a BRMIX warning there. The form and spin that it starts from were the lowest at this charge in HSE06, in a search of many sites, shapes and spins in our DFT code, in which this charge is stable for some Fermi levels. That leaves out states whose carrier spreads into the host's bands. Such a search misses a lower form in about 4% of cases. r²SCAN relaxed that start, and moved the light atom (Cl#1) by ±0.02 Å along three axes. The other force constants began as the perfect supercell's in r²SCAN, with guessed springs for new bonds. Those that a local mode needs were then calculated, by further moves along it, until at least 95% of it lay along calculated moves. That analysis is by our own code. To compare methods, r²SCAN, the screened hybrid HSE06 and the GGAs PBEsol and RPBE were each set to relax the defect in a cell of 72 sites with one k-point, and to move one light atom there along its stiffest axis. All keep that one lattice. Each method's own would change its values. There is no dispersion term, spin–orbit coupling, temperature or zero-point expansion of the lattice.", "lab_check": "For modes of heavier atoms, r²SCAN passed a check against 45 measured lines in semiconductors, with none in an oxide. It found no mode for one. Its harmonic values of the rest were 2.0% off on average and 9% at worst, and its changes between defects in one host were 8% off, with the right sign in 269 of the 270 that were over 3%. HSE06 was about 2% off, and PBEsol and RPBE 3 to 4% too low. Over both H and heavier atoms, 45 isotope shifts were 4.6% off. Most of the measured lines were read in abstracts, reviews and tables, and no mode in a gap of the host's bands was among them.", "known_error": "Most defects' modes in such crystals differ by under 3% between this cell and a smaller one. But among those for which the smaller was given up, as here, they differed by up to 15%, and no cell larger than this one was tried. Harder PAW files at 950 eV changed 115 defects' modes by 0.5% on average and 7% at most. Moving every atom changed three defects' by at most 0.2%. A mode near a band's edge can count as local in one cell and not in another, and one can be missed if it's weakly localised, above all in a gap, or if it lies mostly on a displaced neighbour. Under 1,000 cm⁻¹ HSE06's values, which come from its forces, are now and then rough. ", "definitions": "A local mode here lies outside the perfect crystal's phonon bands (over 1% above their top, or in a gap and 2.5% clear of them), and has at least 30% of its kinetic energy on the light atoms and their neighbours. The defect's other atoms may have modes of their own, which are given apart, and only where they were calculated and lie over 2% above the bands. The point group is that of the atoms within about 3 Å of the defect, to 0.05 Å. Modes that it makes degenerate are given as one, at their mean, since the cell's shape and its k-points can split them, and can lower the point group too. Wavenumbers are harmonic unless they're called anharmonic, and are for each element's commonest isotope. Whether a mode shows in infrared absorption or Raman scattering isn't calculated. A light atom's force constants and own wavenumbers are with every other atom held, along its three principal axes, and aren't lines of a spectrum. Its quartiles are those of the wavenumbers among which its kinetic energy along that axis is shared once all atoms move. Inside the host's bands these are rough, since they rest mostly on the perfect crystal's force constants, and are no sharp lines. A small v is a vacancy.", "notes": ["A smaller cell, of 72 sites, was tried first and given up. A light atom's bond came out 0.9% off the search's."], "structure_in_r²SCAN": {"shape": "One Cl lies on a 4-fold site of N, with 4 Ga at 2.37 to 2.41 Å.", "point_group": "C3v", "atoms_Å": {"Cl#1": "0.000 0.000 0.000", "Ga#2": "-0.004 -2.225 0.812", "Ga#3": "1.927 1.110 0.817", "Ga#4": "-1.929 1.111 0.812", "Ga#5": "-0.002 0.000 -2.407"}, "largest_force_left_eV/Å": 0.004}, "electrons_in_r²SCAN": {"net_spin_μB": 0, "least_gap_within_one_spin_at_the_k_point_eV": 3.16, "energies_of_other_net_spins_above_it_unrelaxed_with_72_sites_and_one_k_point_eV": {"2 μB": 3.54}}, "top_of_the_host's_phonon_bands_in_r²SCAN": "742 cm⁻¹, from the force constants of a perfect cell of 156 sites. Those lack the long-range field of the longest longitudinal optical waves, which may lie higher, or in a gap. Without that field a gap among the optical bands can also close, and a mode in it then isn't listed.", "local_modes": "In r²SCAN none was found about Cl#1, whose motion is shared among the host's own modes, or only weakly localised.", "light_atoms_in_r²SCAN": [{"atom": "Cl#1", "neighbours_Å": {"Ga#2": 2.368, "Ga#3": 2.369, "Ga#4": 2.369, "Ga#5": 2.407}, "principal_axes": [{"axis": "0.03 0.00 1.00", "force_constant_eV/Å²": 9.55, "own_wavenumber_cm⁻¹": 273, "quartiles_cm⁻¹": [270, 280, 290]}, {"axis": "0.40 0.92 -0.01", "force_constant_eV/Å²": 9.25, "own_wavenumber_cm⁻¹": 268, "quartiles_cm⁻¹": [260, 280, 280]}, {"axis": "0.91 -0.40 -0.03", "force_constant_eV/Å²": 9.14, "own_wavenumber_cm⁻¹": 267, "quartiles_cm⁻¹": [250, 280, 280]}]}], "own_wavenumber_of_Cl#1_along_its_stiffest_axis": {"by_method_with_72_sites_and_one_k_point_cm⁻¹": {"r²SCAN": 279, "HSE06": 275, "PBEsol": 270, "RPBE": 278}, "methods'_range_as_%_of_their_mean": 3.3}, "bonds_by_method_with_72_sites_and_one_k_point_Å": {"mean from Cl#1 to Ga#2, Ga#3, Ga#4 and Ga#5": {"r²SCAN": 2.364, "HSE06": 2.369, "PBEsol": 2.366, "RPBE": 2.367}}, "host_crystal": {"primitive_cell_Å": ["3.1839 0.0000 0.0000", "-1.5920 2.7574 0.0000", "0.0000 0.0000 5.1846"], "supercell_matrices": {"156 sites": [[3, -1, 1], [-2, -3, 2], [1, -2, -2]], "72 sites": [[-2, 1, 1], [2, -1, 1], [3, 3, 1]]}}, "run_times": ["r²SCAN relaxation, force constants and local modes, in VASP, in the small cell (72 atoms): 1,204 s on 16 vCPUs (AMD EPYC).", "r²SCAN relaxation, force constants and local modes, in VASP, in the main cell (156 atoms): 6,570 s on 16 vCPUs (AMD EPYC).", "r²SCAN relaxation and displacements, in VASP, in the small cell (72 atoms): 857 s on 16 vCPUs (Intel Xeon).", "HSE06 relaxation and displacements, in VASP, in the small cell (72 atoms): 1,551 s on 32 vCPUs (Intel Xeon).", "PBEsol relaxation and displacements, in VASP, in the small cell (72 atoms): 325 s on 16 vCPUs (AMD EPYC).", "RPBE relaxation and displacements, in VASP, in the small cell (72 atoms): 312 s on 16 vCPUs (AMD EPYC).", "r²SCAN single point at another spin, in VASP, in the small cell (72 atoms): 218 s on 16 vCPUs (AMD EPYC)."]}